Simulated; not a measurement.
{"reaction": "Al(CH3CH(CH3)O)(CH3)2 + Si(O)(OSiH3)3 → Al(CH3CH(CH2)O)(CH3)2 + Si(OH)(OSiH3)3", "site": "Si(O)(OSiH3)3 stands for a non-bridging oxygen, which is an Si–O radical. The surface is silica.", "what": "Abstraction. It breaks C–H, and makes O–H.", "abbreviations": {"CH3CH(CH3)O": "isopropoxide"}, "about": "In area-selective deposition, unwanted growth often starts at a few sites or flaws of the surface that should stay bare. This is one first reaction at such a site, of a precursor, a fragment of one, an inhibitor, a co-reactant or a by-product. The second reactant is a small molecule that stands for one site of a surface, and its other groups only cap the bonds that would go on into the solid. It's free in the gas, so it lacks the solid's stiffness, crowding and neighbouring sites, and a cap that bends round and binds can set a value or a trend. Each molecule is taken as a monomer, though some dimerise, as many of Al's do. The entropies and rates are those of two free molecules, so they don't give a chance of sticking to a surface. The reaction was listed by rule, so the same pair may react faster in another way, and its molecules may never have been made. A complex may be held by a cap, and needn't be the lowest. Formulas show which atoms were joined at the start, and no multiple bonds.", "method": {"program": "PySCF 2.15.1, in Gaussian basis sets with density fitting. Elements beyond Kr have scalar-relativistic core potentials, and lighter ones no relativity.", "search": "The learned potential OrbMol-v2 searched each molecule's shapes, conformers and spins. It sought the path from random guesses with the bonds half made, and by drawing the free molecules together, and followed each saddle down on both sides. Isomers of one complex are taken to interconvert freely.", "structures": "The lowest few forms of each molecule and the lowest path's saddles were relaxed in ωB97X-D3(BJ), in def2-TZVP with def2-SVP on C and H. So were that path's intermediates, and the reactants' complex and the deepest one where the potential binds them by over 34 kJ/mol, in one whole spin. That functional also gave the harmonic vibrations (by finite differences), the dipoles, the Mayer bond orders and the Hirshfeld charges, whose free atoms are spherical, spin-restricted Hartree–Fock ones.", "energies": "Single points on those structures in def2-TZVPD, with no counterpoise correction. ωB97M-V is the main method, and each molecule has the spin that is lowest in it. Open shells are unrestricted, and so is a singlet saddle, pair's complex or molecule with a partly filled d shell, where ωB97X-D3(BJ) finds that lower. Those states were tested for stability only in that functional, from which the others start. The d⁰ molecules of Cr, Ru and Os were tested too, unless a doubt says otherwise, but are taken as open shells only where all four functionals prefer that by 8 kJ/mol or more, since exact exchange favours it. Other singlet molecules are restricted and untested. r²SCAN has no exact exchange, and usually puts barriers too low. Spin–orbit coupling is left out, but for the levels of free O, OH and halogen atoms, which are from separate first-order PBE0 runs in our DFT code.", "CCSD(T)": "On restricted Hartree–Fock orbitals with a frozen core, in def2-TZVPP, plus MP2's change on going to def2-QZVPP. It isn't extrapolated to a complete basis. Transition metals' outer s and p shells, and the d shells of Ga to Br and In to I, are correlated in these valence bases with no counterpoise correction, which overbinds their saddles and complexes (by up to 26 kJ/mol, or 39%, in a few tests in MP2).", "thermal_terms": "Ideal gases at 1 bar, of rigid rotors with unscaled harmonic vibrations, each in one conformer. The entropy of modes under about 100 cm⁻¹ is damped by Grimme's formula. All the methods share these terms.", "rates": "Transition-state theory from the free reactants over each saddle, with Eckart's tunnelling. That is in series with their meeting, as hard spheres 5 Å across, and with the products' parting, by detailed balance with such a meeting (or for a single product, with its falling apart at kT/h). They're forward rates, in the limit of high pressure, with any complex in a steady state. An error of 10 kJ/mol changes one eightfold at 300 °C. The shared entropies' error can be tenfold too, and isn't in the spread."}, "known_errors": ["Against measurements on small molecules, ωB97M-V missed three of our five marks. Its reaction enthalpies are off by 7 kJ/mol on average (8%) in 27 cases with no transition metal, which passed, and by 20 (24%) in 14 with one, which missed. Its 16 rates of abstraction are off threefold on average, which passed. Its 12 other rates are off twentyfold, and their changes between like cases by 106%, which missed. The worst are its only two of transition metals: Ti(NMe2)4 with NH3 is ten million times too slow, for no known reason, and Fe(CO)4 with H2, which changes spin, 20,000 times too fast. Its 20 activation energies are off by 7 kJ/mol (42%), which missed. In that order CCSD(T), which lacks that Ti case, is off by 6%, 16%, elevenfold, eightfold and 21%. Four more cases have no calculated rate. Nearly all the rates are of silanes and germanes, and none is of Mo, W, Ru, Rh or Ir, nor of an exchange between centres, a silylation, an addition to an oxo or a transfer of O.", "In 47 random cases with a rate, most of them small, a separate search from other random starts gave one over ten times higher in 1 (2%), by 300,000 times, and over ten times lower in 2.", "DFT refines only the potential's lowest saddle for a stage, unless that fails. ", "No site's model was checked against a measurement on a surface. So a small difference between two sites may be chance."], "molecules": {"Al(CH3CH(CH3)O)(CH3)2": {"spin": "singlet", "reacting_bonds": ["C–H 1.10 Å, order 0.97"], "charges_e": ["Al +0.61", "C -0.12"], "dipole_D": 0.99, "symmetry_number": 1}, "Si(O)(OSiH3)3": {"spin": "doublet", "dipole_D": 1.33, "symmetry_number": 1}, "Al(CH3CH(CH2)O)(CH3)2": {"spin": "doublet", "charges_e": ["Al +0.60"], "dipole_D": 1.06, "symmetry_number": 1}, "Si(OH)(OSiH3)3": {"spin": "singlet", "reacting_bonds": ["O–H 0.96 Å, order 0.93"], "charges_e": ["O -0.31"], "dipole_D": 0.85, "symmetry_number": 1}}, "reaction_enthalpy_at_298_K_kJ_mol": {"ωB97M-V": -78.8, "PW6B95-D3(BJ)": -75.0, "PBE0-D3(BJ)": -79.7, "r²SCAN-D4": -82.2, "CCSD(T)": -85.6, "range": "10.6 kJ/mol, 13% of their mean size", "signs": "agree"}, "of_which_zero_point_kJ_mol": -7.9, "reaction_entropy_at_298_K_J_mol_K": -9.1, "ωB97M-V_reaction_free_energy_at_1_bar_kJ_mol": {"100 °C": -75.9, "200 °C": -75.9, "300 °C": -76.4, "400 °C": -77.0}, "paths": [{"whole_spin": "doublet", "tries": 224, "path": "The lowest found. A lower one may exist.", "stages": [{"saddle_between": "the reactants' complex and the products' complex, by descents on the potential, whose saddle is like this one", "imaginary_mode_cm-1": "1203i", "enthalpy_over_the_free_reactants_at_298_K_kJ_mol": {"ωB97M-V": -118.2, "PW6B95-D3(BJ)": -137.0, "PBE0-D3(BJ)": -139.9, "r²SCAN-D4": -160.1, "range": "41.9 kJ/mol, 30% of their mean size", "signs": "agree"}, "of_which_zero_point_kJ_mol": -9.6, "entropy_at_298_K_J_mol_K": -260.9, "parting": ["C–H 1.24 Å, order 0.69"], "forming": ["O–H 1.39 Å, order 0.25"], "other_bonds_between_the_two": ["Al–O 1.86 Å, order 0.65"], "charge_on_the_first_reactants_atoms_e": 0.17, "spin_on_them": 0.81, "structure_Å": "Al 0.00 0.00 0.00; C -1.73 0.85 -0.33; H -2.21 0.49 -1.25; H -2.43 0.64 0.50; H -1.65 1.95 -0.40; C 0.19 -1.94 -0.24; H 1.16 -2.34 0.11; H 0.07 -2.24 -1.30; H -0.60 -2.48 0.32; C 2.43 2.15 0.82; H 1.76 3.02 0.87; H 3.49 2.41 0.87; H 2.06 1.58 -0.22; C 2.00 0.96 1.70; H 2.12 1.53 2.68; C 2.97 -0.21 1.69; H 4.00 0.11 1.94; H 2.65 -0.97 2.41; H 2.99 -0.67 0.69; O 0.70 0.63 1.55; O 1.30 0.79 -1.07; Si 2.18 0.22 -2.32; O 3.23 1.39 -2.75; Si 4.87 1.49 -2.67; H 5.32 1.41 -1.26; H 5.50 0.39 -3.45; H 5.27 2.80 -3.24; O 1.21 -0.17 -3.54; Si -0.34 0.08 -4.04; H -0.37 -0.09 -5.51; H -0.79 1.44 -3.67; H -1.23 -0.93 -3.40; O 3.06 -1.07 -1.88; Si 3.19 -2.68 -2.21; H 4.38 -2.88 -3.07; H 1.98 -3.18 -2.90; H 3.39 -3.40 -0.93"}], "lowest_complexes_found": [{"what": "the reactants' complex", "enthalpy_over_the_free_reactants_at_298_K_kJ_mol": {"ωB97M-V": -278.9, "PW6B95-D3(BJ)": -286.2, "PBE0-D3(BJ)": -278.7, "r²SCAN-D4": -291.0, "range": "12.3 kJ/mol, 4% of their mean size", "signs": "agree"}, "entropy_at_298_K_J_mol_K": -230.9, "parting": ["C–H 1.10 Å, order 0.96"], "forming": ["O–H 4.08 Å, order 0.00"], "other_bonds_between_the_two": ["Al–O 1.72 Å, order 1.02"], "charge_on_the_first_reactants_atoms_e": 0.35, "spin_on_them": 0.98}]}], "rates": {"°C": [100, 200, 300, 400], "log10_rate_constant_cm3_per_molecule_and_s": {"ωB97M-V": [-9.6, -9.5, -9.5, -10.0], "PW6B95-D3(BJ)": [-9.6, -9.5, -9.5, -9.5], "PBE0-D3(BJ)": [-9.6, -9.5, -9.5, -9.5], "r²SCAN-D4": [-9.6, -9.5, -9.5, -9.5], "range": [0.0, 0.0, 0.0, 0.5]}, "ωB97M-V_log10_chance_per_collision": [0.0, 0.0, 0.0, -0.6], "ωB97M-V_limited_at_300_°C_by": "the reactants' meeting, so this is only a ceiling, and the need to line up can make the real rate far lower", "ωB97M-V_tunnelling_factor_at_the_highest_saddle": [1.0, 1.0, 1.0, 1.0]}, "doubts": ["Some of these results are doubtful; see the notes after them."], "notes_on_the_results": {"doubts": ["The pair has a bound form at -279 kJ/mol in ωB97M-V, far under both the free reactants and the products. Unless only a cap holds that, the molecule may stay on the site instead, or react in another way.", "Its highest saddle lies below the free reactants in electronic energy, where transition-state theory overstates the rate. No barrier was sought on the way into the complex before it.", "At 100 °C and 1 bar a complex's free energy in ωB97M-V is 117 kJ/mol under both the free reactants' and the products'. So once collisions have cooled it the pair can be held there, and the products may come far more slowly than this rate, which counts only free reactants."]}, "run_times": ["search over shapes, conformers and spins, with the learned potential OrbMol-v2, 4 runs (17 to 20 atoms): 46 to 82 s each on 4 vCPUs (AMD EPYC, Intel Xeon).", "ωB97X-D3(BJ) relaxations and vibrations, and single points in four functionals, in PySCF, 2 runs (19 to 20 atoms): 726 to 1,363 s each on 8 vCPUs (AMD EPYC, Intel Xeon).", "ωB97X-D3(BJ) relaxations and vibrations, and single points in four functionals, in PySCF, 2 runs (17 to 18 atoms): 841 to 2,027 s each on 16 vCPUs (AMD EPYC, Intel Xeon).", "search for a reaction's path, with the learned potential OrbMol-v2, 2 runs (37 atoms): 1,519 to 1,672 s each on 16 vCPUs (AMD EPYC).", "ωB97X-D3(BJ) saddle search and vibrations, and single points in four functionals, in PySCF (37 atoms): 15,372 s on 32 vCPUs (AMD EPYC).", "ωB97X-D3(BJ) relaxation of a complex, its vibrations, and single points in four functionals, in PySCF (37 atoms): 10,897 s on 32 vCPUs (AMD EPYC).", "CCSD(T) in a triple-zeta basis, and MP2 in that and a quadruple-zeta one, in PySCF (20 atoms): 2,099 s on 16 vCPUs (Intel Xeon).", "CCSD(T) in a triple-zeta basis, and MP2 in that and a quadruple-zeta one, in PySCF, 3 runs (17 to 19 atoms): 2,773 to 15,304 s each on 32 vCPUs (AMD EPYC, Intel Xeon)."]}